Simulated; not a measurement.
{"formula": "SrCa2MoN4", "space_group": "Pbca", "property": "orbital make-up of the electronic states", "method": {"name": "r²SCAN, with Löwdin's projections of the states", "program": "our DFT code", "known_error": "In our tests on 61 crystals, our DFT code and VASP agreed within 0.05 eV on a centre and 1 point on a share nine times in ten, but another choice of orbitals often changes a share by 10 to 60% of itself, and typically moves a centre by 0.1 eV, or by 0.3 for an early metal's d and 0.7 for a metal's p."}, "notes": ["Our DFT code projects the states on free atoms' orbitals, made orthogonal by Löwdin's method, and our own script averages over energy, so counts and shares are approximate.", "A shell's centre is the mean energy of the middle 80% of its filled states, over all its element's atoms, and its marks are the means around their 10% and 90% points. Its count includes its share of the bonds, so a formally empty shell has one too.", "What a shell has below the lowest energy that is counted, as in the 2s bands of N, O and F, is left out, so its count can be short.", "Energies are from the valence-band top, and states are counted down to −12 eV. A shell may have gaps between its marks, so its centre is a mean and needn't be a level. Weight in a distant band can pull a mark far out, and the centre too.", "The shares of the highest filled and the lowest empty state are means over any states that are degenerate with them. Those within 0.3 eV can differ, since a flatter band nearby can outweigh that state.", "The rest of the states lies in shells that aren't named, such as most elements' outer s, or in no orbital, as between the atoms. Most metals' empty p shells aren't projected on, so their neighbours' counts and shares take in part of that weight.", "The empty d shells of Sr and Ca are projected on for the shares, and not for the counts.", "The d shells of Sr and Ca are wide enough to take in part of the neighbours' states, so their weight in the filled states can be too high.", "The remaining notes are on the crystal's structure and ground state.", "The gap in r²SCAN is typically 20 to 30% too narrow, by our tests."], "values": {"filled_shells": {"Mo 4d": {"electrons_per_atom": 3.9, "centre_eV": -3.18, "lower_mark_eV": -3.7, "upper_mark_eV": -2.7}, "N 2p": {"electrons_per_atom": 4.4, "centre_eV": -1.62, "lower_mark_eV": -3.4, "upper_mark_eV": -0.3}}, "shares_within_0.3_eV_of_the_valence_band_top_percent": {"N 2p": 89, "Ca 3d": 5, "Sr 4d": 3, "Mo 4d": 1, "the rest": 3}, "shares_within_0.3_eV_of_the_conduction_band_bottom_percent": {"Mo 4d": 33, "Ca 3d": 25, "Sr 4d": 16, "N 2p": 16, "the rest": 9}, "shares_of_the_highest_filled_state_percent": {"N 2p": 91, "Ca 3d": 4, "Sr 4d": 2, "the rest": 3}, "shares_of_the_lowest_empty_state_percent": {"Mo 4d": 34, "Ca 3d": 26, "Sr 4d": 18, "N 2p": 13, "the rest": 9}}, "structure": {"cell": {"a": 9.259, "b": 11.297, "c": 10.113}, "sites": [["Sr", "8c", 0.1895, 0.1181, 0.2223], ["Ca", "8c", 0.0279, 0.102, 0.6224], ["Ca", "8c", 0.1312, 0.6386, 0.5324], ["Mo", "8c", 0.1918, 0.1118, 0.8985], ["N", "8c", 0.0541, 0.0041, 0.8392], ["N", "8c", 0.1065, 0.2309, 0.9984], ["N", "8c", 0.1826, 0.527, 0.0066], ["N", "8c", 0.2062, 0.6733, 0.757]], "relaxed_in": "r²SCAN", "starting_structure": "a guess, made by putting other elements into another crystal's structure, and relaxing or resizing it with learned potentials"}, "ground_state": {"method": "r²SCAN", "program": "our DFT code", "energy_above_hull_meV_per_atom": 0, "magnetic_order": "none"}, "run_times": {"this_property": ["Our DFT code, r²SCAN single point with density of states, 2 runs (64 atoms, 3×3×3 k-mesh, 180-point k-mesh for the density of states): 2.6 to 6.2 min each on 16 vCPUs.", "Of these, the runs added for the analysis of the shells (methods run: r²SCAN) used 41 vCPU-minutes.", "Of these, the runs added for the analysis of the band edges (methods run: r²SCAN) used 99 vCPU-minutes.", "A calculation may also rest on runs that weren't added for it."]}}